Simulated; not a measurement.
{"reaction": "CuCl + SiH3N(CH3)2 → Cu(N(CH3)2) + SiH3Cl", "what": "Exchange of ligands in the gas: Cl on Cu changes places with N(CH3)2 on the Si of SiH3N(CH3)2.", "about": "One reaction of two uncharged molecules in the gas. The first is a precursor for atomic layer or chemical vapour deposition, a fragment of one or the product of its earlier exchanges, and the other a co-reactant, etchant, by-product or radical that it may meet. Such reactions run where doses overlap, and are only analogues of those on a surface. The reaction was listed by rule, so the same pair may react faster in another way, and its molecules may never have been made. Each is taken as a monomer, though some, such as BH3 and many of Al's, dimerise. Formulas show which atoms are joined, and no multiple bonds.", "method": {"program": "PySCF 2.15.1, in Gaussian basis sets with density fitting. Elements beyond Kr have scalar-relativistic core potentials, and lighter ones no relativity.", "search": "The learned potential OrbMol-v2 searched each molecule's shapes, conformers and spins. It sought the path from random guesses with the bonds half made, and by drawing the free molecules together, and followed each saddle down on both sides. Isomers of one complex are taken to interconvert freely.", "structures": "The lowest few forms of each molecule and the lowest path's saddles were relaxed in ωB97X-D3(BJ), in def2-TZVP with def2-SVP on C and H. So were that path's intermediates, and the reactants' complex and the deepest one where the potential binds them by over 34 kJ/mol, in one whole spin. That functional also gave the harmonic vibrations (by finite differences), the dipoles, the Mayer bond orders and the Hirshfeld charges, whose free atoms are spherical, spin-restricted Hartree–Fock ones.", "energies": "Single points on those structures in def2-TZVPD, with no counterpoise correction. ωB97M-V is the main method, and each molecule has the spin that is lowest in it. Open shells are unrestricted, and so is a singlet saddle, pair's complex or molecule with a partly filled d shell, where ωB97X-D3(BJ) finds that lower. Those states were tested for stability only in that functional, from which the others start. The d⁰ molecules of Cr, Ru and Os were tested too, unless a doubt says otherwise, but are taken as open shells only where all four functionals prefer that by 8 kJ/mol or more, since exact exchange favours it. Other singlet molecules are restricted and untested. r²SCAN has no exact exchange, and usually puts barriers too low. Spin–orbit coupling is left out, but for the levels of free O, OH and halogen atoms, which are from separate first-order PBE0 runs in our DFT code.", "CCSD(T)": "On restricted Hartree–Fock orbitals with a frozen core, in def2-TZVPP, plus MP2's change on going to def2-QZVPP. It isn't extrapolated to a complete basis. Transition metals' outer s and p shells, and the d shells of Ga to Br and In to I, are correlated in these valence bases with no counterpoise correction, which overbinds their saddles and complexes (by up to 26 kJ/mol, or 39%, in a few tests in MP2).", "thermal_terms": "Ideal gases at 1 bar, of rigid rotors with unscaled harmonic vibrations, each in one conformer. The entropy of modes under about 100 cm⁻¹ is damped by Grimme's formula. All the methods share these terms.", "rates": "Transition-state theory from the free reactants over each saddle, with Eckart's tunnelling. That is in series with their meeting, as hard spheres 5 Å across, and with the products' parting, by detailed balance with such a meeting (or for a single product, with its falling apart at kT/h). They're forward rates, in the limit of high pressure, with any complex in a steady state. An error of 10 kJ/mol changes one eightfold at 300 °C. The shared entropies' error can be tenfold too, and isn't in the spread."}, "known_errors": ["Against measurements on small molecules, ωB97M-V missed three of our five marks. Its reaction enthalpies are off by 7 kJ/mol on average (8%) in 27 cases with no transition metal, which passed, and by 20 (24%) in 14 with one, which missed. Its 16 rates of abstraction are off threefold on average, which passed. Its 12 other rates are off twentyfold, and their changes between like cases by 106%, which missed. The worst are its only two of transition metals: Ti(NMe2)4 with NH3 is ten million times too slow, for no known reason, and Fe(CO)4 with H2, which changes spin, 20,000 times too fast. Its 20 activation energies are off by 7 kJ/mol (42%), which missed. In that order CCSD(T), which lacks that Ti case, is off by 6%, 16%, elevenfold, eightfold and 21%. Four more cases have no calculated rate. Nearly all the rates are of silanes and germanes, and none is of Mo, W, Ru, Rh or Ir, nor of an exchange between centres, a silylation, an addition to an oxo or a transfer of O.", "In 47 random cases with a rate, most of them small, a separate search from other random starts gave one over ten times higher in 1 (2%), by 300,000 times, and over ten times lower in 2.", "DFT refines only the potential's lowest saddle for a stage, unless that fails. "], "molecules": {"CuCl": {"spin": "singlet", "reacting_bonds": ["Cu–Cl 2.08 Å, order 0.94"], "charges_e": ["Cu +0.42"], "dipole_D": 5.57, "symmetry_number": 1}, "SiH3N(CH3)2": {"spin": "singlet", "reacting_bonds": ["Si–N 1.72 Å, order 1.11"], "charges_e": ["Si +0.34"], "dipole_D": 1.06, "symmetry_number": 1}, "Cu(N(CH3)2)": {"spin": "singlet", "reacting_bonds": ["Cu–N 1.83 Å, order 0.94"], "charges_e": ["Cu +0.36"], "dipole_D": 3.36, "symmetry_number": 1}, "SiH3Cl": {"spin": "singlet", "reacting_bonds": ["Si–Cl 2.05 Å, order 1.13"], "charges_e": ["Si +0.34"], "dipole_D": 1.34, "symmetry_number": 3}}, "reaction_enthalpy_at_298_K_kJ_mol": {"ωB97M-V": 112.4, "PW6B95-D3(BJ)": 106.0, "PBE0-D3(BJ)": 104.0, "r²SCAN-D4": 86.2, "CCSD(T)": 100.9, "range": "26.2 kJ/mol, 26% of their mean size", "signs": "agree"}, "of_which_zero_point_kJ_mol": -3.7, "reaction_entropy_at_298_K_J_mol_K": 3.0, "ωB97M-V_reaction_free_energy_at_1_bar_kJ_mol": {"100 °C": 111.1, "200 °C": 110.6, "300 °C": 110.1, "400 °C": 109.7}, "paths": [{"whole_spin": "singlet", "tries": 64, "path": "The lowest found. A lower one may exist.", "stages": [{"no_barrier": "On the potential the free products can fall together into the reactants' complex with no barrier. ωB97X-D3(BJ) single points at 25 places on that approach, from +2 to -297 kJ/mol over those molecules in their lowest spins, show none over 4 kJ/mol, though one between two of them wouldn't show, and that functional and basis tend to bind more than ωB97M-V does."}], "lowest_complexes_found": [{"what": "the reactants' complex", "enthalpy_over_the_free_reactants_at_298_K_kJ_mol": {"ωB97M-V": -150.6, "PW6B95-D3(BJ)": -147.0, "PBE0-D3(BJ)": -155.2, "r²SCAN-D4": -179.7, "range": "32.7 kJ/mol, 21% of their mean size", "signs": "agree"}, "entropy_at_298_K_J_mol_K": -159.9, "parting": ["Cu–Cl 2.09 Å, order 1.01", "Si–N 1.78 Å, order 0.89"], "forming": ["Cu–N 1.96 Å, order 0.48", "Si–Cl 4.66 Å, order 0.00"], "charge_on_the_first_reactants_atoms_e": -0.2}]}], "rates": {"no_saddle": "The methods enter only by the reaction's free energy, so their agreement says nothing of the rate's error.", "°C": [100, 200, 300, 400], "log10_rate_constant_cm3_per_molecule_and_s": {"ωB97M-V": [-25.0, -21.6, -19.4, -17.8], "PW6B95-D3(BJ)": [-24.1, -20.9, -18.8, -17.4], "PBE0-D3(BJ)": [-23.8, -20.7, -18.6, -17.2], "r²SCAN-D4": [-21.3, -18.7, -17.0, -15.8], "CCSD(T)": [-23.4, -20.4, -18.4, -17.0], "range": [3.7, 2.9, 2.4, 2.0]}, "ωB97M-V_log10_chance_per_collision": [-15.5, -12.2, -10.0, -8.5], "ωB97M-V_limited_at_300_°C_by": "the products' parting, so this is only a ceiling, and the need to line up can make the real rate far lower"}, "doubts": ["Some of these results are doubtful; see the notes after them."], "notes_on_the_results": {"doubts": ["At 100 °C and 1 bar a complex's free energy in ωB97M-V is 91 kJ/mol under both the free reactants' and the products'. So once collisions have cooled it the pair can be held there, and the products may come far more slowly than this rate, which counts only free reactants."]}, "run_times": ["search over shapes, conformers and spins, with the learned potential OrbMol-v2, 4 runs (2 to 13 atoms): 8 to 23 s each on 4 vCPUs (AMD EPYC).", "ωB97X-D3(BJ) relaxations and vibrations, and single points in four functionals, in PySCF (2 atoms): 22 s on 16 vCPUs (AMD EPYC).", "ωB97X-D3(BJ) relaxations and vibrations, and single points in four functionals, in PySCF, 2 runs (5 to 13 atoms): 37 to 245 s each on 4 vCPUs (AMD EPYC).", "ωB97X-D3(BJ) relaxations and vibrations, and single points in four functionals, in PySCF (10 atoms): 238 s on 8 vCPUs (AMD EPYC).", "search for a reaction's path, with the learned potential OrbMol-v2 (15 atoms): 193 s on 16 vCPUs (AMD EPYC).", "ωB97X-D3(BJ) single points along a path, in PySCF (15 atoms): 662 s on 8 vCPUs (AMD EPYC).", "ωB97X-D3(BJ) relaxation of a complex, its vibrations, and single points in four functionals, in PySCF (15 atoms): 1,057 s on 8 vCPUs (AMD EPYC).", "CCSD(T) in a triple-zeta basis, and MP2 in that and a quadruple-zeta one, in PySCF, 2 runs (2 to 5 atoms): 24 to 59 s each on 4 vCPUs (AMD EPYC).", "CCSD(T) in a triple-zeta basis, and MP2 in that and a quadruple-zeta one, in PySCF, 2 runs (10 to 13 atoms): 349 to 1,510 s each on 8 vCPUs (AMD EPYC)."]}